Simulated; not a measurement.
{"material": "I4₁md TaP(101) on Ia-3 La₂O₃(110)", "family": "metals on semiconductors and insulators", "design": {"substrate": "La2O3 Ia-3", "film": "TaP", "fit": 1}, "method": "One abrupt interface between two stoichiometric slabs in vacuum, at 0 K, with the film strained to the substrate. Indices are on the axes of each space group's standard setting. Each crystal was relaxed beforehand in r²SCAN+rVV10 in VASP. The learned potential PET-MAD ranked its faces and endings, and with D3 chose the arrangement, and but for magnetic metals and some other magnets set the film's thinning and inner displacements and each slab's far face, which DFT holds as they are. r²SCAN+rVV10 in our DFT code (PAW, 480 eV, dipole correction) relaxed up to 6 Å on each side of the interface, and the same atoms of each slab alone, for up to three pairs of endings. The values are those of the pair with the highest work of separation less the cost of its two cuts, which is the potential's less what the bare slabs gain in DFT. Band edges are those of the unstrained bulk crystals in HSE06, plus any spin–orbit shift from r²SCAN in VASP, lined up by the atoms' potentials in each slab's middle, and followed to the interface along any field there.", "check_against_measurements": {"summary": "The barriers were compared with published measurements on 249 pairs, whatever face was measured and with a pair's two barriers related by its measured gap, and were 0.45 eV off for electrons and 0.53 for holes (root mean square), with the largest misses on wide gaps. Their differences between two substrates under one metal beat predicting none, though for electrons only narrowly without the gaps of over 5 eV, but those between two metals on one substrate didn't: they were 0.44 eV off against 0.38, though 70% of those measured at 0.2 eV or more had the right sign. The works were compared with those of 62 pairs, mostly from liquid drops on ceramics or glass and then raised by 28% (the median by which the solid metals' calculated surface energies exceed their liquids' measured surface tensions), and were 0.76 J/m² too high on average, most of all on nitrides, SiC and diamond, and their differences were worse than predicting none (1.04 against 0.54 J/m²). The dipole is unchecked. Where two metals' barriers were calculated to differ by 0.65 eV or more, the measured difference was typically a third of that, so a ranking of metals is the calculation's, and may not hold in real contacts. The 25 electron barriers that were calculated at 0.6 eV or less, with 1.5 eV or more for holes, were 0.5 eV too low on average. About a fifth of the library was added after this comparison: most of its magnets, ordered alloys and semimetals, every crystal of over 24 atoms, and those with Pr, Nd or a noble gas. Eleven electron barriers with those metals, seven of them Cr's, were then 0.77 eV off, or 0.43 without Cr on BN, which was 2.2 eV too low. Three more were stopped unfinished.", "properties": {"electron barrier": {"bar": "missed, with an error in a change of substrate of 0.63 eV, against a bar of 0.40 and 1.31 for predicting no change", "least_change_taken_as_resolved": "0.65 eV"}, "hole barrier": {"bar": "missed, with an error in a change of substrate of 0.80 eV, against a bar of 0.40 and 1.71 for predicting no change", "least_change_taken_as_resolved": "0.8 eV"}}, "failed": {"a barrier's change between two metals on one substrate": "an error of 0.44 eV, against a bar of 0.40 and 0.38 for predicting no change", "work of separation": "an error in a change of 1.04 J/m², against a bar of 0.45 and 0.54 for predicting no change"}}, "known_limit": "Against measurements of liquid metals on crystals with a gap, this method's works of separation did worse than predicting no change. They are those of ideal, clean faces, and can be many times the measured ones, above all on diamond, SiC and nitrides.", "warnings": ["Only those faces of La₂O₃ that have small cells were tried, so it may have one of lower energy.", "Nothing tests how far the two crystals would react in time, or whether this interface could be grown. Other faces, endings or oxygen contents can give very different values."], "caution": "Some of these results are doubtful; see the notes after them.", "substrate": {"formula": "La2O3", "space_group": "Ia-3", "lattice_lengths_A": [11.335, 11.335, 11.335], "face": "(110)", "cells_in_the_ending": 1, "outer_planes_before_relaxing": "LaO₃, La₃O₃ at 0.4 Å, La₃O₄ at 2.2 Å, LaO₂ at 2.5 Å", "on_the_relaxed_bare_face": "each element's outermost atom lies at a depth of 0.0 Å for O and 0.1 Å for La", "hse06_gap_eV": 4.91, "r2scan_rvv10_gap_without_spin_orbit_coupling_eV": 3.78, "spin_orbit_coupling_included": true, "bare_ionisation_energy_eV": 5.17, "bare_electron_affinity_eV": 0.26}, "film": {"formula": "TaP", "space_group": "I4_1md", "lattice_lengths_A": [3.318, 3.318, 11.35], "face": "(101)", "cells_in_the_ending": 1, "outer_planes_before_relaxing": "P, Ta at 0.5 Å, Ta at 1.3 Å, P at 2.4 Å", "on_the_relaxed_bare_face": "each element's outermost atom lies at a depth of 0.0 Å for P and 0.7 Å for Ta", "note": "The lattice lengths are the unstrained crystal's, and the bare levels the strained film's.", "bare_work_function_eV": 4.62}, "fit": "5 cells of TaP(101) on 1 of La₂O₃(110), with [1-5-1] along [1-1-1], in 90.8 Å² and 180 atoms; the film is strained by −3.4% and −4.1% in the plane and +2.9% along its normal", "values": {"electron_barrier_eV": 1.94, "hole_barrier_eV": 2.97, "work_of_separation_J_per_m2": 1.74, "shortest_distance_across_A": 1.91, "interface_dipole_eV": 2.43}, "standard_errors": {"work_of_separation_J_per_m2": 0.01, "electron_barrier_eV": 0.19, "hole_barrier_eV": 0.19, "interface_dipole_eV": 0.25, "shortest_distance_across_A": 0.01}, "definitions": {"electron_barrier_eV": "The substrate's conduction edge less the Fermi level.", "hole_barrier_eV": "The Fermi level less the substrate's valence edge.", "work_of_separation_J_per_m2": "The energy to part the interface into two relaxed slabs, with the film still strained.", "shortest_distance_across_A": "The shortest distance between an atom of the substrate and one of the film.", "interface_dipole_eV": "How far joining raises the film's levels against the substrate's, from where a common vacuum level puts them.", "standard_errors": "Rough allowances for tied endings, a field in a slab, charge in r²SCAN's bands or a semimetal's gap on the k-mesh. They aren't statistical, and leave out the method's own error."}, "search": ["the learned potential PET-MAD, with D3's dispersion, relaxed 64 placings of 4 pairs of endings, and has a work of separation of 1.86 J/m² for this one", "La₂O₃ ends, before relaxing and in one cell of its face, in LaO₃, La₃O₃ at 0.4 Å, La₃O₄ at 2.2 Å, LaO₂ at 2.5 Å", "TaP ends, before relaxing and in one cell of its face, in P, Ta at 0.5 Å, Ta at 1.3 Å, P at 2.4 Å"], "other_endings": ["in the same DFT with La₂O₃ ending in La₃O₄, LaO₂ at 0.4 Å, LaO₃ at 2.0 Å, La₃O₃ at 2.4 Å, which ranks 0.02 J/m² behind: electron barrier 1.56 eV, hole barrier 3.35 eV, dipole +2.93 eV and work of separation 1.72 J/m², with a bare ionisation energy of 5.04 eV for La₂O₃ and Ta–O nearest across (its joined cell's furthest atom, of O, moved 1.42 Å; less sure, for a rearranged joined cell)", "in the same DFT with TaP ending in P, P at 0.8 Å, Ta at 1.3 Å, Ta at 2.1 Å, which ranks 0.41 J/m² behind: electron barrier 2.57 eV, hole barrier 2.34 eV, dipole +2.85 eV and work of separation 1.54 J/m², with a bare work function of 5.68 eV for TaP and P–O nearest across (its joined cell's furthest atom, of O, moved 0.84 Å)", "another pair of endings ties with the first, in this ranking or in the potential's alone, so its values could have come first"], "bonding": "shortest distance across 1.91 Å (Ta–O, the film's atom first); contacts within 1.17 times their covalent radii and 0.7 Å of both atoms' shortest: Ta–O 3.3 per nm² at 1.91–1.93 Å, P–La 6.6 per nm² at 3.04–3.37 Å, Ta–La 5.5 per nm² at 3.51–3.81 Å", "structure": {"cell_A": [[9.816, 0.0, 0.0], [-3.272, 9.255, 0.0], [0.0, 0.0, 46.08]], "symbols": "La O O O La La O O O La O La O O La La O O La O La O O O La La O O O La O La O O La La O O La O La O O O La La O O O La O La O O La La O O La O La O O O La La O O O La O La O O La La O O La O La O O O La La O O O La O La O O La La O O La O P Ta Ta P P Ta Ta P P Ta Ta P P Ta Ta P P Ta Ta P P Ta Ta P P Ta Ta P P Ta Ta P P Ta Ta P P Ta Ta P P Ta Ta P P Ta Ta P P Ta Ta P P Ta Ta P P Ta Ta P P Ta Ta P P Ta Ta P P Ta Ta P P Ta Ta P P Ta Ta P", "substrate_atoms": 100, "positions_from_the_learned_potential_A": [[1.87, 5.61, 6.84], [5.87, 8.56, 6.93], [5.57, 0.93, 6.89], [4.21, 5.54, 7.02], [4.71, 3.2, 7.08], [-1.84, 7.83, 7.04], [6.94, 3.51, 7.33], [2.18, 3.46, 7.24], [-0.43, 5.98, 7.13], [7.86, 1.27, 7.24], [-0.83, 9.18, 8.55], [4.75, 7.07, 8.63], [2.24, 6.88, 8.72], [-0.58, 2.4, 8.86], [-1.57, 4.6, 8.86], [1.6, 9.25, 8.91], [7.16, 6.83, 8.96], [4.27, 2.35, 9.19], [1.77, 2.19, 9.17], [7.27, 0.12, 9.2], [-1.45, 7.96, 10.75], [7.11, 3.47, 10.78], [4.34, 5.98, 10.77], [-0.54, 5.66, 10.89], [1.82, 6.04, 10.95], [8.34, 1.43, 10.95], [2.22, 3.69, 11.02], [0.87, 8.36, 11.08], [0.89, 0.88, 11.1], [4.74, 3.62, 11.16], [4.17, 9.25, 12.63], [7.99, 4.76, 12.7], [-2.49, 7.17, 12.72], [4.06, 2.02, 12.84], [4.91, 6.94, 12.93], [1.64, 2.31, 12.93], [-0.78, 2.61, 13.02], [2.49, 6.72, 13.14], [1.82, 9.12, 13.16], [5.65, 4.64, 13.23], [8.37, 1.02, 14.7], [2.38, 3.73, 14.77], [-0.9, 5.52, 14.79], [1.04, 0.95, 14.86], [-1.82, 7.83, 14.93], [4.72, 3.21, 14.93], [0.55, 8.24, 15.0], [5.5, 7.94, 15.07], [5.99, 1.17, 15.09], [1.45, 5.92, 15.16], [5.76, 4.56, 16.63], [1.45, 2.45, 16.71], [8.77, 2.27, 16.72], [2.72, 7.07, 16.85], [4.91, 0.0, 16.93], [-1.64, 4.63, 16.93], [3.82, 2.18, 17.02], [-2.23, 6.98, 17.15], [5.09, 6.81, 17.16], [0.78, 4.7, 17.24], [5.09, 3.34, 18.71], [0.55, 8.09, 18.78], [1.04, 1.32, 18.8], [5.99, 1.01, 18.87], [8.37, 1.42, 18.94], [1.82, 6.05, 18.94], [5.5, 8.3, 19.01], [7.44, 3.73, 19.08], [4.17, 5.53, 19.1], [-1.82, 8.23, 19.17], [0.85, 4.57, 20.62], [4.76, 0.13, 20.73], [4.09, 2.51, 20.75], [7.32, 6.67, 20.88], [1.65, 2.27, 20.97], [4.89, 6.98, 20.93], [2.49, 7.21, 20.91], [8.99, 2.05, 21.2], [-1.47, 4.51, 21.16], [-0.91, 9.23, 21.14], [1.81, 5.61, 22.6], [5.62, 8.38, 22.9], [5.78, 1.01, 22.82], [4.41, 5.53, 22.76], [4.81, 3.21, 22.97], [-1.85, 7.97, 22.93], [7.14, 3.75, 23.11], [2.45, 3.36, 23.02], [-0.56, 5.97, 23.11], [8.1, 1.37, 23.33], [2.6, 0.41, 23.95], [4.59, 6.99, 24.63], [2.48, 7.33, 23.85], [-0.19, 2.95, 24.24], [-1.49, 4.74, 24.85], [1.52, 9.09, 24.75], [6.96, 7.06, 25.36], [4.5, 2.11, 25.42], [1.88, 2.28, 24.98], [3.98, 9.24, 25.44], [0.5, 1.39, 39.24], [1.29, 5.27, 37.98], [-0.55, 2.68, 37.32], [1.8, 3.21, 36.74], [0.03, 0.71, 35.91], [0.71, 4.45, 34.81], [8.76, 1.95, 34.05], [1.26, 2.46, 33.44], [6.05, 9.22, 32.67], [0.18, 3.7, 31.57], [8.22, 1.19, 30.77], [0.73, 1.72, 30.19], [0.93, 4.74, 29.47], [-0.34, 2.96, 28.3], [2.49, 4.25, 27.7], [0.17, 0.86, 26.95], [-0.16, 8.79, 39.24], [3.91, 3.42, 37.98], [2.07, 0.82, 37.32], [4.41, 1.36, 36.74], [-0.63, 8.12, 35.91], [3.33, 2.6, 34.81], [1.56, 0.1, 34.05], [3.88, 0.61, 33.44], [-1.15, 7.37, 32.67], [2.8, 1.86, 31.56], [-2.25, 8.61, 30.79], [0.07, 9.13, 30.2], [3.59, 2.91, 29.41], [2.25, 1.11, 28.35], [4.91, 2.32, 27.28], [-0.43, 8.39, 26.96], [2.46, 6.94, 39.24], [6.52, 1.57, 37.98], [1.42, 8.23, 37.32], [3.76, 8.76, 36.74], [1.99, 6.26, 35.91], [5.95, 0.75, 34.81], [0.9, 7.51, 34.05], [3.23, 8.02, 33.44], [1.47, 5.52, 32.67], [5.42, 0.01, 31.54], [0.36, 6.76, 30.77], [2.7, 7.27, 30.19], [6.16, 1.1, 29.34], [1.6, 8.52, 28.35], [7.58, 0.34, 27.3], [2.18, 6.56, 26.86], [7.7, 3.24, 39.24], [-1.33, 7.12, 37.98], [6.65, 4.53, 37.32], [-0.82, 5.06, 36.74], [7.23, 2.56, 35.91], [-1.91, 6.3, 34.81], [6.14, 3.8, 34.05], [-1.35, 4.31, 33.44], [6.7, 1.82, 32.67], [7.38, 5.56, 31.55], [5.62, 3.05, 30.79], [7.95, 3.55, 30.18], [-1.72, 6.65, 29.41], [6.88, 4.79, 28.33], [-0.09, 6.02, 27.71], [7.38, 2.79, 26.92], [5.08, 5.09, 39.24], [5.87, 8.97, 37.98], [4.03, 6.38, 37.32], [6.38, 6.91, 36.74], [4.61, 4.41, 35.91], [5.29, 8.16, 34.81], [3.52, 5.65, 34.05], [5.85, 6.17, 33.44], [4.08, 3.67, 32.67], [4.77, 7.41, 31.54], [3.0, 4.9, 30.78], [5.33, 5.42, 30.17], [5.54, 8.48, 29.34], [4.24, 6.66, 28.33], [7.07, 7.6, 27.19], [4.85, 4.78, 26.8]], "relaxed_positions_A": [[1.87, 5.61, 6.84], [5.87, 8.56, 6.93], [5.57, 0.93, 6.89], [4.21, 5.54, 7.02], [4.71, 3.2, 7.08], [-1.84, 7.83, 7.04], [6.94, 3.51, 7.33], [2.18, 3.46, 7.24], [-0.43, 5.98, 7.13], [7.86, 1.27, 7.24], [-0.83, 9.18, 8.55], [4.75, 7.07, 8.63], [2.24, 6.88, 8.72], [-0.58, 2.4, 8.86], [-1.57, 4.6, 8.86], [1.6, 9.25, 8.91], [7.16, 6.83, 8.96], [4.27, 2.35, 9.19], [1.77, 2.19, 9.17], [7.27, 0.12, 9.2], [-1.45, 7.96, 10.75], [7.11, 3.47, 10.78], [4.34, 5.98, 10.77], [-0.54, 5.66, 10.89], [1.82, 6.04, 10.95], [8.34, 1.43, 10.95], [2.22, 3.69, 11.02], [0.87, 8.36, 11.08], [0.89, 0.88, 11.1], [4.74, 3.62, 11.16], [4.17, 9.25, 12.63], [7.99, 4.76, 12.7], [-2.49, 7.17, 12.72], [4.06, 2.02, 12.84], [4.91, 6.94, 12.93], [1.64, 2.31, 12.93], [-0.78, 2.61, 13.02], [2.49, 6.72, 13.14], [1.82, 9.12, 13.16], [5.65, 4.64, 13.23], [8.37, 1.02, 14.7], [2.38, 3.73, 14.77], [-0.9, 5.52, 14.79], [1.04, 0.95, 14.86], [-1.82, 7.83, 14.93], [4.72, 3.21, 14.93], [0.55, 8.24, 15.0], [5.5, 7.94, 15.07], [5.99, 1.17, 15.09], [1.45, 5.92, 15.16], [5.76, 4.56, 16.63], [1.45, 2.45, 16.71], [8.77, 2.27, 16.72], [2.72, 7.07, 16.85], [4.91, 0.0, 16.93], [-1.64, 4.63, 16.93], [3.82, 2.18, 17.02], [-2.23, 6.98, 17.15], [5.09, 6.81, 17.16], [0.78, 4.7, 17.24], [5.09, 3.34, 18.71], [0.55, 8.09, 18.78], [1.04, 1.32, 18.8], [5.99, 1.01, 18.87], [8.37, 1.42, 18.94], [1.82, 6.05, 18.94], [5.5, 8.3, 19.01], [7.44, 3.73, 19.08], [4.17, 5.53, 19.1], [-1.82, 8.23, 19.17], [0.84, 4.57, 20.63], [4.74, 0.13, 20.74], [4.07, 2.53, 20.77], [7.32, 6.66, 20.9], [1.64, 2.26, 21.0], [4.89, 6.97, 20.93], [2.49, 7.22, 20.92], [8.98, 2.05, 21.2], [-1.47, 4.5, 21.17], [-0.91, 9.22, 21.16], [1.82, 5.62, 22.62], [5.62, 8.37, 22.91], [5.74, 1.0, 22.82], [4.4, 5.53, 22.79], [4.78, 3.21, 22.99], [-1.85, 7.94, 22.95], [7.12, 3.73, 23.12], [2.42, 3.37, 23.08], [-0.56, 5.93, 23.15], [8.06, 1.36, 23.31], [2.57, 0.39, 23.99], [4.6, 7.01, 24.65], [2.44, 7.32, 23.93], [-0.25, 2.87, 24.32], [-1.52, 4.7, 24.87], [1.51, 9.12, 24.8], [6.98, 7.07, 25.4], [4.5, 2.16, 25.48], [1.86, 2.25, 25.03], [4.0, 9.27, 25.44], [0.51, 1.41, 39.37], [1.3, 5.28, 38.1], [-0.53, 2.69, 37.44], [1.81, 3.23, 36.86], [0.04, 0.73, 36.03], [0.72, 4.47, 34.93], [8.77, 1.97, 34.17], [1.28, 2.48, 33.56], [6.06, 9.24, 32.79], [0.19, 3.72, 31.69], [8.23, 1.2, 30.87], [0.74, 1.74, 30.28], [0.91, 4.72, 29.55], [-0.34, 2.95, 28.35], [2.52, 4.31, 27.79], [0.13, 0.82, 27.09], [-0.14, 8.81, 39.37], [3.92, 3.43, 38.1], [2.08, 0.84, 37.44], [4.43, 1.37, 36.86], [-0.61, 8.13, 36.03], [3.34, 2.62, 34.93], [1.57, 0.12, 34.17], [3.9, 0.63, 33.56], [-1.14, 7.39, 32.79], [2.81, 1.88, 31.66], [-2.24, 8.63, 30.89], [0.08, 9.15, 30.3], [3.59, 2.91, 29.48], [2.26, 1.11, 28.41], [4.88, 2.33, 27.37], [-0.44, 8.41, 27.05], [2.48, 6.96, 39.37], [6.54, 1.58, 38.1], [1.43, 8.24, 37.44], [3.77, 8.78, 36.86], [2.0, 6.28, 36.03], [5.96, 0.77, 34.93], [0.92, 7.52, 34.17], [3.24, 8.03, 33.56], [1.48, 5.53, 32.79], [5.43, 0.03, 31.64], [0.37, 6.76, 30.87], [2.71, 7.29, 30.3], [6.18, 1.11, 29.42], [1.62, 8.53, 28.46], [7.53, 0.29, 27.33], [2.23, 6.63, 26.96], [7.71, 3.26, 39.37], [-1.32, 7.13, 38.1], [6.66, 4.54, 37.44], [-0.81, 5.08, 36.86], [7.24, 2.58, 36.03], [-1.89, 6.32, 34.93], [6.15, 3.82, 34.17], [-1.34, 4.33, 33.56], [6.71, 1.83, 32.79], [7.4, 5.58, 31.66], [5.63, 3.06, 30.89], [7.96, 3.57, 30.27], [-1.72, 6.65, 29.47], [6.87, 4.79, 28.4], [-0.04, 6.06, 27.79], [7.36, 2.76, 27.04], [5.09, 5.11, 39.37], [5.88, 8.98, 38.1], [4.05, 6.39, 37.44], [6.39, 6.93, 36.86], [4.62, 4.43, 36.03], [5.31, 8.17, 34.93], [3.54, 5.67, 34.17], [5.86, 6.18, 33.56], [4.1, 3.68, 32.79], [4.79, 7.43, 31.64], [3.0, 4.9, 30.88], [5.35, 5.42, 30.28], [5.56, 8.5, 29.41], [4.26, 6.69, 28.44], [7.05, 7.57, 27.25], [4.86, 4.82, 26.89]], "largest_force_eV_per_A": 0.024}, "notes_on_the_results": {"warnings": ["TaP has few states at its Fermi level, which its faces, strain or doping can therefore move, and it's calculated without spin–orbit coupling."]}, "run_times": ["structure search with the learned potential PET-MAD and D3 (180 atoms): 422 s on 16 vCPUs (Intel Xeon).", "r²SCAN+rVV10 potentials and edges of a bulk crystal in our DFT code (40 atoms): 14 s on 16 vCPUs (AMD EPYC).", "HSE06 band edges of a bulk crystal in our DFT code (40 atoms): 18 s on 60 vCPUs (AMD EPYC).", "r²SCAN+rVV10 relaxation of a slab in our DFT code, 7 runs (80 to 180 atoms): 84 to 1,248 s each on 16 vCPUs (AMD EPYC).", "r²SCAN+rVV10 single point of a slab in our DFT code, 3 runs (180 atoms): 219 to 437 s each on 60 vCPUs (AMD EPYC, Intel Xeon).", "r²SCAN+rVV10 single point of a slab in our DFT code, 4 runs (80 to 100 atoms): 66 to 255 s each on 16 vCPUs (AMD EPYC)."]}